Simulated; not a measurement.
{"material": "amorphous Si₆₁Y₃₉ oxide", "family": "silicate, aluminate and oxynitride glasses", "design": {"Al": 0, "Mg": 0, "Sr": 0, "La": 0, "Y": 39, "Sc": 0, "Ta": 0, "Ti": 0, "nitrogen": 0}, "nominal_atomic_percent": {"Si": 21.75, "Y": 13.9, "O": 64.35}, "method": "One small cell of this glass, which a learned potential quenched from the melt. r²SCAN in the DFT code relaxed the atoms without spin, in a cell whose volume the potential had set, and HSE06 was run on the result. A gap lies between a cell's highest filled and lowest empty levels at Γ, so tail and defect states count. The formation energy is from the elements' crystals and O₂ and N₂ molecules, with no correction. The quench is many orders of magnitude faster than any real melt's, and the glass has no hydrogen or pores, so a deposited film may be denser or lighter. This composition may crystallise or unmix when it is really melted.", "check_against_measurements": "None of these values has been checked against measurements.", "atoms_in_the_cell": {"O": 54, "Si": 18, "Y": 12}, "shows_crystalline_order": false, "formation_energy_ev_per_atom": -3.252, "r2scan_gap_ev": 4.396, "hse06_gap_ev": 5.467, "relaxation": {"converged": true, "steps": 7, "energy_change_ev": -0.111, "largest_force_left_ev_per_angstrom": 0.038}, "structure_from_the_learned_potential": {"cubic_cell_side_angstrom": 10.53, "positions_angstrom": {"O": [[9.682, 1.568, 4.863], [5.28, 7.593, 1.14], [6.15, 8.152, 3.678], [10.229, 6.707, 4.087], [2.104, 6.28, 3.134], [1.993, 0.739, 5.196], [9.038, 0.575, 9.824], [4.104, 1.088, 6.453], [10.484, 6.018, 1.485], [2.515, 0.972, 2.14], [0.751, 8.36, 2.219], [5.181, 3.281, 5.008], [8.025, 8.919, 8.629], [6.06, 1.84, 9.177], [3.693, 5.242, 1.208], [10.368, 0.721, 2.257], [1.797, 7.166, 10.491], [0.766, 7.535, 7.966], [2.348, 9.767, 7.422], [9.143, 6.102, 6.581], [6.693, 8.056, 6.454], [3.7, 9.191, 5.22], [8.09, 2.605, 1.329], [3.257, 6.216, 6.51], [1.624, 4.963, 8.044], [3.803, 3.7, 7.213], [7.39, 9.103, 1.465], [5.677, 1.837, 1.434], [6.609, 3.941, 2.961], [4.477, 5.464, 3.713], [5.249, 8.939, 8.535], [4.089, 0.514, 10.46], [8.757, 9.784, 4.42], [6.562, 5.691, 5.075], [2.621, 3.669, 3.129], [9.909, 3.652, 3.215], [10.138, 8.814, 10.35], [9.733, 3.938, 8.017], [0.66, 8.63, 5.694], [7.322, 1.037, 6.083], [0.03, 3.691, 0.184], [10.364, 10.027, 7.94], [8.612, 3.752, 5.604], [6.504, 6.811, 8.796], [2.237, 9.503, 0.332], [3.928, 5.598, 9.161], [8.527, 5.552, 9.982], [1.543, 1.473, 10.322], [4.07, 3.124, 10.333], [6.088, 4.786, 10.378], [7.229, 4.499, 7.848], [7.37, 1.31, 3.429], [7.643, 6.631, 2.409], [0.804, 3.738, 5.438]], "Si": [[8.678, 4.609, 7.0], [2.598, 0.558, 0.604], [0.574, 6.762, 2.75], [1.029, 8.432, 0.566], [6.624, 8.274, 8.057], [9.938, 3.221, 4.778], [8.198, 0.742, 4.799], [7.116, 5.415, 9.247], [5.779, 4.564, 4.268], [6.854, 2.447, 2.347], [3.112, 10.395, 6.082], [3.195, 5.119, 2.748], [4.455, 4.675, 10.431], [3.198, 5.096, 7.718], [9.336, 9.658, 9.154], [6.566, 7.867, 2.105], [0.921, 8.973, 7.261], [5.074, 1.814, 10.415]], "Y": [[5.829, 2.255, 7.059], [10.405, 2.227, 9.167], [8.501, 0.307, 1.436], [0.517, 10.158, 3.998], [8.075, 7.392, 4.728], [4.038, 8.057, 10.057], [0.954, 2.595, 1.873], [0.249, 5.695, 9.622], [2.947, 2.787, 5.307], [8.641, 4.818, 1.619], [0.829, 6.232, 6.107], [4.85, 7.428, 5.297]]}}, "structure_relaxed_by_dft": {"cubic_cell_side_angstrom": 10.53, "positions_angstrom": {"O": [[9.713, 1.568, 4.862], [5.303, 7.642, 1.136], [6.155, 8.166, 3.684], [10.212, 6.696, 4.056], [2.092, 6.264, 3.124], [1.967, 0.755, 5.239], [9.098, 0.627, 9.718], [4.119, 1.068, 6.442], [10.486, 5.963, 1.466], [2.406, 0.852, 2.248], [0.726, 8.334, 2.178], [5.212, 3.297, 5.061], [8.054, 8.916, 8.624], [6.021, 1.808, 9.26], [3.715, 5.27, 1.217], [10.291, 0.75, 2.241], [1.757, 7.135, 10.463], [0.778, 7.516, 7.932], [2.368, 9.745, 7.417], [9.159, 6.091, 6.613], [6.685, 8.102, 6.457], [3.661, 9.19, 5.197], [8.041, 2.654, 1.318], [3.241, 6.167, 6.504], [1.589, 4.92, 8.046], [3.788, 3.652, 7.274], [7.428, 9.136, 1.519], [5.629, 1.886, 1.518], [6.623, 3.967, 3.0], [4.474, 5.472, 3.734], [5.286, 8.983, 8.565], [4.085, 0.504, 0.062], [8.78, 9.782, 4.452], [6.569, 5.718, 5.093], [2.638, 3.662, 3.108], [9.909, 3.654, 3.213], [10.161, 8.854, 10.308], [9.703, 3.89, 8.005], [0.717, 8.614, 5.651], [7.355, 1.056, 6.09], [0.074, 3.663, 0.131], [10.385, 10.01, 7.865], [8.619, 3.759, 5.588], [6.498, 6.812, 8.771], [2.248, 9.47, 0.338], [3.888, 5.597, 9.157], [8.499, 5.543, 9.99], [1.574, 1.452, 10.399], [4.02, 3.121, 10.377], [6.051, 4.773, 10.328], [7.214, 4.481, 7.828], [7.4, 1.323, 3.426], [7.641, 6.648, 2.401], [0.819, 3.725, 5.432]], "Si": [[8.674, 4.594, 6.992], [2.584, 0.51, 0.702], [0.564, 6.742, 2.717], [1.019, 8.42, 0.529], [6.641, 8.289, 8.063], [9.945, 3.221, 4.77], [8.222, 0.746, 4.798], [7.099, 5.405, 9.223], [5.787, 4.584, 4.301], [6.855, 2.471, 2.387], [3.106, 10.392, 6.073], [3.207, 5.122, 2.754], [4.424, 4.675, 10.419], [3.163, 5.065, 7.717], [9.372, 9.686, 9.094], [6.585, 7.901, 2.113], [0.949, 8.95, 7.221], [5.041, 1.823, 10.499]], "Y": [[5.83, 2.217, 7.107], [0.008, 2.236, 9.094], [8.464, 0.378, 1.319], [0.547, 10.186, 3.927], [8.083, 7.442, 4.73], [4.061, 8.086, 10.061], [0.934, 2.595, 1.865], [0.219, 5.674, 9.601], [2.97, 2.787, 5.304], [8.608, 4.835, 1.64], [0.836, 6.244, 6.071], [4.85, 7.459, 5.287]]}}, "run_times": ["a learned potential's quench at 7 K/ps in LAMMPS, 4 melts to a run, 4 runs (401 atoms): 2,940 to 3,032 s each on 4 vCPUs (Intel Xeon).", "a learned potential's quench of 6 small cells in LAMMPS (84 atoms): 239 s on 4 vCPUs (AMD EPYC).", "r²SCAN relaxation, 6 runs (76 to 84 atoms): 19 to 75 s each on 16 vCPUs (AMD EPYC, Intel Xeon).", "r²SCAN single point, 6 runs (76 to 84 atoms): 7 to 18 s each on 16 vCPUs (AMD EPYC, Intel Xeon).", "HSE06 single point, 6 runs (76 to 84 atoms): 10 to 42 s each on 16 vCPUs (AMD EPYC, Intel Xeon)."]}